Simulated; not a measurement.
{"property": "nucleation of a metal on a surface: a small cluster, flat against heaped", "metal": "Pt", "atoms": 2, "substrate": "TiN(111), with a full layer of NH in the places of the next N", "series": ["Pt clusters on TiN(111), with a full layer of NH in the places of the next N, by the number of atoms", "Clusters of 2 atoms on TiN(111), with a full layer of NH in the places of the next N, by the metal", "Clusters of 2 Pt atoms, by the substrate"], "slab": "The slab was cut from the bulk crystal, with 7 atomic layers, of which 4 are Ti. The lowest 3 are held at the bulk's places. A held layer of O covers its back. Its cell has 120 atoms. The full, ordered layer is an idealised ending.", "method": "Plane-wave PAW DFT, with a dipole correction, a 3×3 k-mesh and 0.15 eV of Gaussian smearing, from which the energies are extrapolated to none. r²SCAN+rVV10 (cutoff 570 eV) chose the structures. RPBE (510 eV) and PBEsol (510 eV) relaxed those again wherever they give a value, with no wider search. All are on r²SCAN+rVV10's lattice. In the DFT code each final energy had a search for lower electronic states with collinear spins, which doesn't try every magnetic order. There is no spin–orbit, zero-point or thermal term, and no vibrations were calculated. The free atom is in each method's lowest state, which needn't be the real atom's.", "search": "The learned potentials PET-MAD-S v1.6.0 and PET-OMat-S v1.0.0 (with D3) and a third one relaxed 406 random, grown and altered starts, some of them as deep as the lone adatom, and any that split or came within 4.3 Å of its periodic image was dropped. r²SCAN+rVV10 at 450 eV on a 2×2 k-mesh shifted off Γ began to relax 38 of their low structures, and went on with 22, of which 11 had the full settings. A potential also chose some of the relaxations' steps, but every structure here ends on DFT's own forces (at most 0.06 eV/Å, or 0.08 in the other relaxed methods).", "definitions": "A cluster is heaped if an atom sits on top of others, or stands over 1.2 Å above one and clearly further from the slab, so an upright one counts. Any other is called flat, and can be tilted, puckered or even three-dimensional. Either may be a saddle. One under which a bond of the slab has parted counts apart, as reacted. Reactions, alloying and defects weren't searched for. But for their difference, the energies are of the lower of flat and heaped, and a positive binding is a gain.", "known_errors": "This method missed our own marks against measurements. In r²SCAN+rVV10, dimers' binding on metals had a median error of 47% (0.09 eV; always guessing the measured median gives 34%), too strong in 6 of 14, with the right sign in 10 of 11 changes over 0.1 eV. Lone atoms' binding, nearly all on metals, had a median error of 26% (0.53 eV; always guessing the measured median gives 15%), too strong in 21 of 26, with the right sign in 48 of 62 changes over 0.1 eV. Whether the flat cluster of six is the lower gave the observed wetting in 50 of 59 pairs, and wrongly said 'wets' in 9 and 'does not wet' in 0, while guessing that metals alone are wetted gets 50. No nitride, silica or passivated face was among these. A search of twice the effort from another seed, on 25 random pairs of this sort, ended over 0.1 eV lower for 8 of 129 structures and as much higher for 1 (by at most 1.2 eV, or 11% of that one's binding against free atoms). It found 6 forms that the first hadn't, and missed 3. With a denser mesh (and a metal one layer thicker) or a wider sheet, the binding per atom of 12 clusters of four against free atoms moved by at most 0.09 eV (2%). Heaped less flat moved by at most 0.11 eV (10% of its mean size), but for one case whose new search missed the lowest heap, by 2.0 eV.", "doubts": ["Some of these results are doubtful; see the notes after them."], "energies_eV": {"heaped less flat, for the whole cluster (positive if flat is lower)": {"r²SCAN+rVV10": -0.65, "RPBE": -0.3, "PBEsol": -0.71}, "binding per atom, against lone adatoms": {"r²SCAN+rVV10": 0.81, "RPBE": 0.83, "PBEsol": 0.66}, "binding of the last atom, against a lone adatom": {"r²SCAN+rVV10": 1.62, "RPBE": 1.66, "PBEsol": 1.33}, "energy per atom over the bulk metal": {"r²SCAN+rVV10": 3.1, "RPBE": 2.55, "PBEsol": 3.1}, "binding per atom, against free atoms": {"r²SCAN+rVV10": 3.01, "RPBE": 2.27, "PBEsol": 3.31}}, "agreement_on_the_sign": {"heaped less flat, for the whole cluster (positive if flat is lower)": "all 3 methods agree", "binding per atom, against lone adatoms": "all 3 methods agree"}, "changes_of_form": ["Of the flat structures that r²SCAN+rVV10 followed, 11 became heaped and 2 reacted with the surface. So the one that is given may be barely stable, or a saddle."], "reacted_over_the_lowest_intact_in_r²SCAN+rVV10_eV": -1.05, "structures_in_r²SCAN+rVV10": {"surface_cell_ang": [[10.35, 0.0], [-5.17, 8.96]], "flat": {"shape": "a line", "raised_atoms": 0, "distances_between_neighbours_ang": [2.41], "each_atom's_nearest_in_the_slab_ang": ["H 1.88, H 1.96", "H 1.73"], "heights_over_the_clean_slab's_highest_atom_but_H_ang": [2.6, 2.86], "largest_move_of_a_slab_atom_but_H_ang": 0.08, "bader_charge_e": -0.65, "atoms'_Hirshfeld_moments_muB": [0.0, 0.0], "moment_of_the_cell_muB": 0.0, "work_function_eV": 4.61, "binding_within_the_cluster_lifted_off_and_frozen_eV": 3.56, "binding_of_that_frozen_cluster_to_the_slab_eV": 1.82, "distance_to_its_periodic_image_ang": 8.0, "atoms_from_its_middle_ang": ["Pt 0.60 -1.04 -0.13", "Pt -0.60 1.04 0.13"], "nearest_slab_atoms_ang": ["H -0.71 1.18 -1.59", "H 1.54 -0.46 -1.66", "H -0.45 -1.61 -1.68", "N -0.75 1.22 -2.79", "H 1.81 -3.22 -1.71", "N 1.83 -0.29 -2.75", "N -0.73 -1.78 -2.74", "H 1.72 2.60 -1.72"]}, "heaped": {"shape": "a line", "raised_atoms": 1, "distances_between_neighbours_ang": [2.36], "each_atom's_nearest_in_the_slab_ang": ["H 2.53", "H 2.01, N 2.10"], "heights_over_the_clean_slab's_highest_atom_but_H_ang": [3.25, 1.77], "largest_move_of_a_slab_atom_but_H_ang": 0.28, "bader_charge_e": -0.49, "atoms'_Hirshfeld_moments_muB": [0.7, 0.4], "moment_of_the_cell_muB": 1.1, "work_function_eV": 4.5, "binding_within_the_cluster_lifted_off_and_frozen_eV": 3.66, "binding_of_that_frozen_cluster_to_the_slab_eV": 2.37, "distance_to_its_periodic_image_ang": 8.7, "atoms_from_its_middle_ang": ["Pt 0.30 0.87 0.74", "Pt -0.30 -0.87 -0.74"], "nearest_slab_atoms_ang": ["H -1.11 -2.52 -1.55", "N -0.85 -2.00 -2.42", "H -0.78 1.36 -1.50", "H 1.95 -0.31 -1.49", "Ti 0.05 -0.40 -3.30", "N -0.83 1.22 -2.52", "N 1.90 -0.37 -2.51", "H -3.24 -0.38 -1.51", "H 1.68 2.47 -1.51", "H 1.75 -3.29 -1.51"]}, "reacted": {"shape": "a line", "distances_between_neighbours_ang": [2.49], "each_atom's_nearest_in_the_slab_ang": ["H 1.63", "H 1.79, N 1.94"], "heights_over_the_clean_slab's_highest_atom_but_H_ang": [3.33, 1.7], "slab_bonds_parted": {"H–N": 1}, "largest_move_of_a_slab_atom_but_H_ang": 0.24, "bader_charge_e": -0.33, "atoms'_Hirshfeld_moments_muB": [0.0, 0.0], "moment_of_the_cell_muB": 0.0, "work_function_eV": 4.37, "distance_to_its_periodic_image_ang": 8.9, "atoms_from_its_middle_ang": ["Pt 0.84 -0.43 0.81", "Pt -0.84 0.43 -0.81"], "nearest_slab_atoms_ang": ["H -0.76 -0.68 0.58", "N -1.37 1.16 -2.53", "H 1.38 -0.48 -1.48", "H -1.36 -1.96 -1.50", "Ti -0.47 -0.41 -3.35", "N 1.36 -0.46 -2.52", "H 1.21 2.42 -1.53", "N -1.35 -2.01 -2.52", "H -3.82 -0.46 -1.51"]}}, "lone_adatom": {"binding_against_the_free_atom_eV": {"r²SCAN+rVV10": 2.21, "RPBE": 1.44, "PBEsol": 2.65}, "in_r²SCAN+rVV10": {"each_atom's_nearest_in_the_slab_ang": ["N 1.94"], "heights_over_the_clean_slab's_highest_atom_but_H_ang": [1.87], "largest_move_of_a_slab_atom_but_H_ang": 0.17, "bader_charge_e": -0.23, "atoms'_Hirshfeld_moments_muB": [0.0], "moment_of_the_cell_muB": 0.0, "work_function_eV": 3.42}}, "free_atom's_unpaired_electrons": {"r²SCAN+rVV10": 2.0, "RPBE": 2.0, "PBEsol": 2.0}, "bulk_metal_cohesive_energy_eV": {"r²SCAN+rVV10": 6.11, "RPBE": 4.83, "PBEsol": 6.41}, "clean_slab_in_r²SCAN+rVV10": {"work_function_eV": 2.51}, "notes_on_the_results": {"doubts": ["With 1 and 2 Pt a reacted structure lies lower in r²SCAN+rVV10, so the intact ones that the energies use are only metastable.", "The program questioned the state or energy of the free atom in PBEsol (fractionally_occupied_shell)."]}, "run_times": ["relaxations with a learned potential, and not DFT, 6 runs (121 to 122 atoms): 1 to 14 s each on one shared H100.", "search for a cluster's structures on the learned potential PET-MAD-S v1.6.0, 2 runs (121 to 122 atoms): 197 to 617 s each on 8 vCPUs (Intel Xeon).", "search for a cluster's structures on the learned potential PET-OMat-S v1.0.0, 2 runs (121 to 122 atoms): 144 to 400 s each on 8 vCPUs (Intel Xeon).", "r²SCAN+rVV10 points of a first look at a cluster, in the DFT code, 10 runs (121 to 122 atoms): 82 to 161 s each on 8 vCPUs (AMD EPYC, AMD EPYC 9755, Intel Xeon).", "r²SCAN+rVV10 points of a first look at a cluster (first steps chosen on PET-MAD-S v1.6.0, corrected to them), in the DFT code, 12 runs (121 to 122 atoms): 115 to 273 s each on 8 vCPUs (AMD EPYC, AMD EPYC 9755, Intel Xeon).", "r²SCAN+rVV10 points of a first look at a cluster (first steps chosen on PET-OMat-S v1.0.0, corrected to them), in the DFT code, 13 runs (121 to 122 atoms): 111 to 595 s each on 8 vCPUs (AMD EPYC, Intel Xeon).", "r²SCAN+rVV10 points that relax a cluster (first steps chosen on PET-OMat-S v1.0.0, corrected to them), in the DFT code, 8 runs (121 to 122 atoms): 71 to 511 s each on 8 vCPUs (AMD EPYC, Intel Xeon).", "r²SCAN+rVV10 points that relax a cluster (first steps chosen on PET-MAD-S v1.6.0, corrected to them), in the DFT code, 5 runs (122 atoms): 176 to 435 s each on 8 vCPUs (AMD EPYC, Intel Xeon).", "r²SCAN+rVV10 points that relax a cluster, in the DFT code, 4 runs (122 atoms): 333 to 508 s each on 8 vCPUs (AMD EPYC 9755, Intel Xeon).", "r²SCAN+rVV10 points that relax a cluster, with the search for lower states (first steps chosen on PET-OMat-S v1.0.0, corrected to them), in the DFT code, 4 runs (122 atoms): 1,170 to 4,845 s each on 32 vCPUs (AMD EPYC, AMD EPYC 9755, Intel Xeon).", "r²SCAN+rVV10 points that relax a cluster, with the search for lower states (first steps chosen on PET-MAD-S v1.6.0, corrected to them), in the DFT code, 5 runs (121 to 122 atoms): 985 to 3,297 s each on 32 vCPUs (AMD EPYC, Intel Xeon).", "r²SCAN+rVV10 points that relax a cluster, with the search for lower states, in the DFT code, 5 runs (121 to 122 atoms): 536 to 4,665 s each on 32 vCPUs (AMD EPYC, AMD EPYC 9755, Intel Xeon).", "search for a cluster's structures at the lone adatom's depth, on the learned potential PET-MAD-S v1.6.0, 3 runs (122 atoms): 145 to 333 s each on 16 vCPUs (AMD EPYC, Intel Xeon).", "search for a cluster's structures at the lone adatom's depth, on the learned potential PET-OMat-S v1.0.0, 3 runs (122 atoms): 129 to 265 s each on 16 vCPUs (AMD EPYC, Intel Xeon).", "r²SCAN+rVV10 points of a first look at a cluster (first steps chosen on PET-MAD-S v1.6.0, corrected to them), in the DFT code, 5 runs (122 atoms): 20 to 28 s each on one H100.", "r²SCAN+rVV10 points of a first look at a cluster (first steps chosen on PET-OMat-S v1.0.0, corrected to them), in the DFT code, 7 runs (122 atoms): 17 to 27 s each on one H100.", "r²SCAN+rVV10 points that relax a cluster (first steps chosen on PET-MAD-S v1.6.0, corrected to them), in the DFT code, 3 runs (122 atoms): 18 to 54 s each on one H100.", "r²SCAN+rVV10 points that relax a cluster (first steps chosen on PET-OMat-S v1.0.0, corrected to them), in the DFT code, 2 runs (122 atoms): 17 to 114 s each on one H100.", "r²SCAN+rVV10 points that relax a cluster, with the search for lower states (first steps chosen on PET-MAD-S v1.6.0, corrected to them), in the DFT code (122 atoms): 169 s on one H100.", "RPBE points that relax a cluster, with the search for lower states, in the DFT code, 3 runs (121 to 122 atoms): 573 to 1,316 s each on 32 vCPUs (AMD EPYC 9755, Intel Xeon).", "PBEsol points that relax a cluster, with the search for lower states, in the DFT code, 3 runs (121 to 122 atoms): 284 to 1,969 s each on 32 vCPUs (AMD EPYC, AMD EPYC 9755, Intel Xeon).", "r²SCAN+rVV10 single points of a cluster lifted off its slab, with the search for lower states, in the DFT code, 2 runs (2 atoms): 154 to 179 s each on 8 vCPUs (AMD EPYC 9755, Intel Xeon).", "RPBE points that relax a cluster, with the search for lower states (first steps chosen on PET-MAD-S v1.6.0, corrected to them), in the DFT code (122 atoms): 655 s on 32 vCPUs (Intel Xeon).", "PBEsol points that relax a cluster, with the search for lower states (first steps chosen on PET-MAD-S v1.6.0, corrected to them), in the DFT code (122 atoms): 747 s on 32 vCPUs (Intel Xeon).", "r²SCAN+rVV10 relaxation of a clean slab (120 atoms): 692 s on 16 vCPUs (AMD EPYC).", "test of whether clusters break a slab's bonds, on the learned potential PET-MAD-S v1.6.0 (124 atoms): 285 s on 4 vCPUs (AMD EPYC).", "test of whether clusters break a slab's bonds, on the learned potential PET-OMat-S v1.0.0 (124 atoms): 340 s on 4 vCPUs (AMD EPYC).", "drawing of a cluster's random starts, 14 runs (121 to 126 atoms): 1 to 5 s each on 4 vCPUs (AMD EPYC, Intel Xeon).", "RPBE relaxation of a clean slab, 2 runs (120 atoms): 38 to 334 s each on 16 vCPUs (AMD EPYC).", "PBEsol relaxation of a clean slab, 2 runs (120 atoms): 32 to 488 s each on 16 vCPUs (AMD EPYC).", "r²SCAN+rVV10 points of a first look at a cluster, in the DFT code, 2 runs (121 atoms): 173 to 187 s each on 16 vCPUs (Intel Xeon).", "r²SCAN+rVV10 points of a first look at a cluster (first steps chosen on PET-MAD-S v1.6.0, corrected to them), in the DFT code, 3 runs (121 atoms): 174 to 448 s each on 16 vCPUs (Intel Xeon).", "r²SCAN+rVV10 points of a first look at a cluster (first steps chosen on PET-OMat-S v1.0.0, corrected to them), in the DFT code, 4 runs (121 atoms): 158 to 401 s each on 16 vCPUs (AMD EPYC, Intel Xeon).", "r²SCAN+rVV10 single point of a clean slab, with the search for lower states, in the DFT code (120 atoms): 628 s on 16 vCPUs (AMD EPYC).", "r²SCAN+rVV10 states of a free atom in the DFT code (1 atoms): 323 s on 8 vCPUs (AMD EPYC).", "r²SCAN+rVV10 relaxation of a bulk metal in the DFT code (1 atoms): 10 s on 8 vCPUs (AMD EPYC).", "RPBE single point of a clean slab, with the search for lower states, in the DFT code (120 atoms): 284 s on 16 vCPUs (AMD EPYC).", "RPBE states of a free atom in the DFT code (1 atoms): 31 s on 8 vCPUs (AMD EPYC).", "RPBE relaxation of a bulk metal in the DFT code (1 atoms): 9 s on 8 vCPUs (AMD EPYC).", "PBEsol single point of a clean slab, with the search for lower states, in the DFT code (120 atoms): 279 s on 16 vCPUs (AMD EPYC).", "PBEsol states of a free atom in the DFT code (1 atoms): 22 s on 8 vCPUs (AMD EPYC).", "PBEsol relaxation of a bulk metal in the DFT code (1 atoms): 7 s on 8 vCPUs (AMD EPYC)."]}